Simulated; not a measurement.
{"property": "how strain changes a point defect's energies", "host": "monoclinic ZrO2", "formula": "ZrO2", "defect": "Al on a site of Zr paired with a vacancy of O", "symbol": "Al_Zr–v_O", "method": "Plane-wave PAW DFT, in a supercell of 144 sites with one k-point away from Γ, Gaussian smearing of 0.01 eV and no symmetry, at 0 K and without vibrations, dispersion or spin–orbit coupling. Each charge starts from its own lowest site, structure and spin, which a search of many sites, rebonded shapes and random moves had found in r²SCAN and HSE06, without strain and with an older build. HSE06 relaxed the atoms to 0.005 eV/Å without strain, and to 0.01 at each strain of the series. DD-r²SCAN and r²SCAN each moved the atoms again, without strain. Each method has its own lattice and elastic constants, and its cutoff's middle is 510 eV in HSE06, 570 eV in DD-r²SCAN and 570 eV in r²SCAN. DD-r²SCAN is a dielectric-dependent global hybrid on r²SCAN, whose 20.6% of exact exchange is the inverse of r²SCAN's optical permittivity. Each relaxed cell was searched for lower electronic states, with an open shell's net spin held. A strained one starts from the unstrained structure and magnetic order, so another form may come lower under strain. Dipoles come from the stress less the perfect supercell's, averaged over the defect's own symmetry. Charged formation energies have Kumagai and Oba's correction, with r²SCAN's static permittivity and its slope in the strain. Their dipoles take the band edge's own slope, in place of the program's estimated offset.", "known_error": "Against measurements, and as a share of their mean size, HSE06 missed the volumes of 12 dopants in Si, Ge, GaAs and diamond by 20% on average, the pressure shifts of 16 levels in Si, Ge, GaAs and InP by 19%, and the traceless dipoles of 6 defects in Si and diamond by 26%, with every clear sign right. Most of those levels' shifts are largely the band's own. No other host was checked, and so no oxide or nitride.", "definitions": "Strain and stress are positive in tension. The conventional cell's a lies along x and its b in the plane of x and y, and tensors are listed as xx, yy, zz, yz, xz and xy. The elastic dipole is minus the formation energy's slope in the strain, with the atoms' chemical potentials fixed. The relaxation volume is that energy's slope in the pressure, where 1 Å³ is 6.24 meV/GPa. It's the crystal's change of volume at a fixed number of sites. An atom's listed neighbours are only its nearest, and may leave out bonds that are over about a tenth longer. So these volumes and the series leave out the new site that a vacancy's atom may take elsewhere, which its formation volume and enthalpy would include. A charged defect's values depend on where its electrons go, and have the Fermi level tied to the valence band's top unless they name the conduction band. Where a strain splits either edge, dipoles and slopes take its mean, while the series takes the highest valence state and the lowest conduction one. Under biaxial strain the crystal is a film on the named plane with a free face, and under uniaxial stress a bar along the named direction with free sides, both by linear elasticity. The values hold only for the printed form and its copies under the host's symmetry. Any form on an unlike site or along an unlike bond wasn't strained, though it can lie close in energy and have slopes of the other sign.", "notes": ["By the search it can also take the charge +2, at which it wasn't strained.", "All the methods share a supercell and k-point that needn't have the host's symmetry. Where an unpaired electron has nearly equal orbitals to choose from, that can pick one or turn the dipole.", "In DD-r²SCAN the program doubted the state or energy of the charge 0 (lost_charge_order).", "At some strains the program doubted the state or energy of the charge 0 (lost_charge_order)."], "host_crystal": {"space_group": "P2_1/c", "a_b_c_Å": {"HSE06": [5.15, 5.197, 5.323], "DD-r²SCAN": [5.135, 5.199, 5.305], "r²SCAN": [5.153, 5.225, 5.33]}, "β_in_HSE06_degrees": 99.6, "volume_per_atom_Å3": {"HSE06": 11.71, "DD-r²SCAN": 11.65, "r²SCAN": 11.8}, "bulk_modulus_GPa": {"HSE06": 203, "DD-r²SCAN": 185, "r²SCAN": 176}, "elastic_constants_in_HSE06_GPa": {"C11": 344, "C12": 177, "C13": 107, "C15": 45, "C22": 393, "C23": 170, "C25": -6, "C33": 293, "C35": 1, "C44": 87, "C46": -10, "C55": 92, "C66": 130}, "band_gap_eV": {"HSE06": 5.3, "DD-r²SCAN": 6.02, "r²SCAN": 4.15}, "gap_under_pressure_meV_per_GPa": {"HSE06": -3.6, "DD-r²SCAN": 1.9, "r²SCAN": 0.8}, "dipole_to_add_per_unit_charge_for_the_conduction_band_in_HSE06_eV": [0.1, 3.7, -3.5, 0.0, -2.1, 0.0]}, "states": [{"charge": 1, "net_spin_μB": 0, "structure_in_HSE06": {"point_group_within_0.1_Å": "1", "in_words": "One Al has 5 O at 1.82 to 2.02 Å, and lies 0.53 Å from a site of Zr, which in the perfect crystal has 7 neighbours at a mean 2.15 Å. A site of O, which in the perfect crystal has 3 neighbours at a mean 2.08 Å, is empty, with 2 Zr at 2.28 to 2.34 Å and 1 Al at 2.53 Å from its middle.", "nearest_atoms_Å": ["Al 0.65 0.95 -0.53", "O 1.64 2.15 -1.48", "O -1.06 1.66 -0.46", "O -0.24 -0.16 -1.80", "O 1.25 1.91 1.04", "O 2.07 -0.38 -1.07", "Zr -2.57 -2.13 0.20", "Zr 0.15 -1.69 2.60"]}, "Bader_charges_and_volumes_in_HSE06": "Al +2.58 e and 3.9 Å³; the perfect host's O -1.36 e and 12.7 Å³; the perfect host's Zr +2.73 e and 9.8 Å³", "elastic_dipole_eV": {"HSE06": [-7.6, -9.2, -0.4, -4.4, 0.9, 2.9], "DD-r²SCAN": [-7.8, -10.3, -0.8, -4.5, 0.7, 3.0], "r²SCAN": [-7.2, -9.5, -0.6, -4.1, 0.6, 3.0]}, "relaxation_volume_Å3": {"HSE06": -3.6, "DD-r²SCAN": -3.5, "r²SCAN": -3.4}, "relaxation_volume_with_the_Fermi_level_at_the_conduction_band_Å3": {"HSE06": -4.2, "DD-r²SCAN": -3.2, "r²SCAN": -3.3}, "slopes_of_the_formation_energy": {"meV_per_%_of_biaxial_strain": {"(0 0 1)": {"HSE06": 168, "DD-r²SCAN": 176, "r²SCAN": 162}}, "meV_per_%_of_strain_under_uniaxial_stress": {"[1 0 0]": {"HSE06": 43, "DD-r²SCAN": 36, "r²SCAN": 34}}}}, {"charge": 0, "net_spin_μB": 1, "structure_in_HSE06": {"point_group_within_0.04_Å": "1", "in_words": "One Al has 5 O at 1.84 to 2.02 Å, and lies 0.51 Å from a site of Zr, which in the perfect crystal has 7 neighbours at a mean 2.15 Å. A site of O, which in the perfect crystal has 3 neighbours at a mean 2.08 Å, is empty, with 2 Zr at 2.14 to 2.22 Å and 1 Al at 2.50 Å from its middle. The largest moments, in μB, are 0.37 on Zr and 0.29 on Zr.", "nearest_atoms_Å": ["Al 0.63 0.94 -0.53", "O 1.64 2.16 -1.47", "O -1.06 1.69 -0.48", "O -0.20 -0.10 -1.90", "O 1.25 1.90 1.05", "O 2.06 -0.38 -1.06", "Zr -2.42 -2.07 0.25", "Zr 0.13 -1.63 2.51"]}, "Bader_charges_and_volumes_in_HSE06": "Al +2.56 e and 4.1 Å³", "elastic_dipole_eV": {"HSE06": [-5.3, -8.2, -2.5, -4.2, -0.8, 1.8], "DD-r²SCAN": [-5.0, -9.0, -1.6, -4.5, -1.3, 1.8], "r²SCAN": [-4.4, -8.4, -1.2, -4.1, -1.0, 1.8]}, "relaxation_volume_Å3": {"HSE06": -3.3, "DD-r²SCAN": -2.4, "r²SCAN": -2.2}, "slopes_of_the_formation_energy": {"meV_per_%_of_biaxial_strain": {"(0 0 1)": {"HSE06": 108, "DD-r²SCAN": 119, "r²SCAN": 111}}, "meV_per_%_of_strain_under_uniaxial_stress": {"[1 0 0]": {"HSE06": 13, "DD-r²SCAN": 2, "r²SCAN": 1}}}}, {"charge": -1, "net_spin_μB": 0, "structure_in_HSE06": {"point_group_within_0.1_Å": "1", "in_words": "One Al has 5 O at 1.86 to 2.02 Å, and lies 0.22 Å from a site of Zr, which in the perfect crystal has 7 neighbours at a mean 2.15 Å. A site of O, which in the perfect crystal has 4 neighbours at a mean 2.21 Å, is empty, with 3 Zr at 2.11 to 2.15 Å and 1 Al at 2.33 Å from its middle. The host's other largest moves are O by 0.32 Å and O by 0.30 Å.", "nearest_atoms_Å": ["Al -0.65 -0.79 0.56", "O -1.56 -2.17 1.40", "O -2.11 0.34 0.34", "O -1.24 -1.42 -1.18", "O 0.20 0.48 1.84", "O 0.97 -1.73 -0.20", "Zr 2.19 -0.31 -1.52", "Zr 1.73 1.75 1.03", "Zr 0.02 2.27 -1.97", "O 0.82 -2.00 2.50"]}, "Bader_charges_and_volumes_in_HSE06": "Al +2.56 e and 3.9 Å³", "elastic_dipole_eV": {"HSE06": [-3.9, -12.1, -6.2, -2.8, 0.4, -3.0], "DD-r²SCAN": [-3.2, -13.3, -4.4, -3.0, 0.0, -3.1], "r²SCAN": [-2.8, -12.5, -4.1, -2.8, 0.2, -3.1]}, "relaxation_volume_Å3": {"HSE06": -4.8, "DD-r²SCAN": -3.4, "r²SCAN": -3.4}, "relaxation_volume_with_the_Fermi_level_at_the_conduction_band_Å3": {"HSE06": -4.2, "DD-r²SCAN": -3.7, "r²SCAN": -3.6}, "slopes_of_the_formation_energy": {"meV_per_%_of_biaxial_strain": {"(0 0 1)": {"HSE06": 103, "DD-r²SCAN": 121, "r²SCAN": 112}}, "meV_per_%_of_strain_under_uniaxial_stress": {"[1 0 0]": {"HSE06": -15, "DD-r²SCAN": -28, "r²SCAN": -26}}}}], "levels": [{"transition": "(+1/0)", "above_the_valence_band_eV": {"HSE06": 4.26, "DD-r²SCAN": 4.58, "r²SCAN": 3.44}, "growth_of_its_distance_from_the_valence_band_meV_per_GPa": {"HSE06": 2, "DD-r²SCAN": 7, "r²SCAN": 8}, "growth_of_its_distance_from_the_conduction_band_meV_per_GPa": {"HSE06": -6, "DD-r²SCAN": -5, "r²SCAN": -7}}, {"transition": "(0/-1)", "notes": ["These charges' lowest forms are different centres, on unlike sites, along unlike axes or with their parts exchanged. So this level and its shifts hold only if the defect can move from one to the other."], "above_the_valence_band_eV": {"HSE06": 4.56, "DD-r²SCAN": 5.02, "r²SCAN": 3.81}, "growth_of_its_distance_from_the_valence_band_meV_per_GPa": {"HSE06": -9, "DD-r²SCAN": -6, "r²SCAN": -8}, "growth_of_its_distance_from_the_conduction_band_meV_per_GPa": {"HSE06": 6, "DD-r²SCAN": 8, "r²SCAN": 8}}], "agreement_of_the_methods": "Each of the defect's volumes and slopes has 3 methods. Of the 15 that aren't close to zero, they agree on every sign, and their range is a median 24% of the largest size. They differ on the order of the charges' volumes.", "series_in_HSE06": {"hydrostatic_pressure": {"volume_change_%": [-1.5, 0.0, 1.5], "pressure_GPa": [2.91, 0.0, -3.05], "band_gap_eV": [5.294, 5.296, 5.311], "charge_+1": {"change_in_formation_energy_meV": [-80, 0, 53], "the_same_at_the_conduction_band_meV": [-82, 0, 68], "mean_distance_from_Al_to_its_5_nearest_O_Å": [1.919, 1.91, 1.909], "mean_distance_from_an_empty_site_of_O_to_its_neighbours_Å": [2.345, 2.383, 2.412]}, "charge_0": {"change_in_formation_energy_meV": [-62, 0, 58], "mean_distance_from_Al_to_its_5_nearest_O_Å": [1.914, 1.914, 1.915], "mean_distance_from_an_empty_site_of_O_to_its_neighbours_Å": [2.263, 2.287, 2.312]}, "charge_-1": {"change_in_formation_energy_meV": [-85, 0, 92], "mean_distance_from_Al_to_its_5_nearest_O_Å": [1.932, 1.935, 1.939], "mean_distance_from_an_empty_site_of_O_to_its_neighbours_Å": [2.167, 2.183, 2.199]}, "(+1/0)_above_the_valence_band_eV": [4.274, 4.256, 4.261], "(0/-1)_between_different_centres_above_the_valence_band_eV": [4.536, 4.56, 4.594]}, "biaxial_strain_on_(0 0 1)": {"strain_%": [-2.0, -1.0, 0.0, 1.0, 2.0], "stress_GPa": [-8.19, -4.09, 0.0, 3.97, 7.74], "volume_change_per_unit_strain": 1.05, "band_gap_eV": [5.553, 5.396, 5.296, 5.226, 5.17], "rise_of_the_valence_top_beyond_its_mean_slope_meV": [-42, -12, 0, -10, -36], "charge_+1": {"change_in_formation_energy_meV": [-436, -196, 0, 144, 239], "the_same_at_the_conduction_band_meV": [-179, -97, 0, 73, 113], "mean_distance_from_Al_to_its_5_nearest_O_Å": [1.888, 1.899, 1.91, 1.92, 1.932], "mean_distance_from_an_empty_site_of_O_to_its_neighbours_Å": [2.363, 2.371, 2.383, 2.398, 2.414]}, "charge_0": {"change_in_formation_energy_meV": [-270, -123, 0, 93, 154], "mean_distance_from_Al_to_its_5_nearest_O_Å": [1.897, 1.906, 1.914, 1.922, 1.929], "mean_distance_from_an_empty_site_of_O_to_its_neighbours_Å": [2.254, 2.268, 2.287, 2.306, 2.327]}, "charge_-1": {"change_in_formation_energy_meV": [-261, -115, 0, 89, 148], "mean_distance_from_Al_to_its_5_nearest_O_Å": [1.915, 1.926, 1.935, 1.943, 1.949], "mean_distance_from_an_empty_site_of_O_to_its_neighbours_Å": [2.16, 2.171, 2.183, 2.196, 2.209]}, "(+1/0)_above_the_valence_band_eV": [4.422, 4.329, 4.256, 4.206, 4.172], "(0/-1)_between_different_centres_above_the_valence_band_eV": [4.569, 4.568, 4.56, 4.556, 4.553]}, "uniaxial_stress_along_[1 0 0]": {"strain_%": [-1.0, 0.0, 1.0], "stress_GPa": [-2.3, 0.0, 2.43], "volume_change_per_unit_strain": 0.47, "band_gap_eV": [5.296, 5.296, 5.285], "charge_+1": {"change_in_formation_energy_meV": [-42, 0, 41], "the_same_at_the_conduction_band_meV": [-42, 0, 30], "mean_distance_from_Al_to_its_5_nearest_O_Å": [1.908, 1.91, 1.912], "mean_distance_from_an_empty_site_of_O_to_its_neighbours_Å": [2.379, 2.383, 2.389]}, "charge_0": {"change_in_formation_energy_meV": [-12, 0, 13], "mean_distance_from_Al_to_its_5_nearest_O_Å": [1.912, 1.914, 1.917], "mean_distance_from_an_empty_site_of_O_to_its_neighbours_Å": [2.283, 2.287, 2.292]}, "charge_-1": {"change_in_formation_energy_meV": [15, 0, -15], "mean_distance_from_Al_to_its_5_nearest_O_Å": [1.935, 1.935, 1.936], "mean_distance_from_an_empty_site_of_O_to_its_neighbours_Å": [2.178, 2.183, 2.188]}, "(+1/0)_above_the_valence_band_eV": [4.286, 4.256, 4.228], "(0/-1)_between_different_centres_above_the_valence_band_eV": [4.587, 4.56, 4.532]}}, "run_times": ["HSE06 relaxation and search for lower states of the perfect supercell, in the DFT code (144 atoms): 37 s on one H200.", "HSE06 relaxation and search for lower states, in the DFT code, 3 runs (143 atoms): 31 to 42 s each on one H100.", "HSE06 relaxations and searches for lower states under strain of the perfect supercell, in the DFT code, 2 runs (144 atoms): 54 to 107 s each on one H100.", "HSE06 relaxations and searches for lower states under strain of the perfect supercell, in the DFT code (144 atoms): 51 s on one H200.", "HSE06 relaxations and searches for lower states under strain, in the DFT code, 3 runs (143 atoms): 180 to 262 s each on one H100.", "DD-r²SCAN relaxation and search for lower states of the perfect supercell, in the DFT code (144 atoms): 49 s on one H200.", "DD-r²SCAN relaxation and search for lower states, in the DFT code, 3 runs (143 atoms): 46 to 64 s each on one H100.", "r²SCAN relaxation and search for lower states of the perfect supercell, in the DFT code (144 atoms): 147 s on 8 vCPUs (AMD EPYC).", "r²SCAN relaxation and search for lower states, in the DFT code, 3 runs (143 atoms): 264 to 1,380 s each on 8 vCPUs (AMD EPYC, Intel Xeon)."]}